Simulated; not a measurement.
{"film": "amorphous In–Ga–Zn oxide (In:Ga:Zn = 1:1:4)", "defect": "an added N₂ molecule", "series": "N₂ molecules in amorphous In–Ga–Zn oxide (In:Ga:Zn = 1:1:4), from site to site", "method": "Plane-wave PAW DFT in our DFT code, at the one k-point (¼, ¼, ¼) and at the film's own fixed lattice. r²SCAN found the structures, with the middle of a smooth cutoff at 330 eV in the searches and then at 540 eV. HSE06, DD-PBE0 and HISS are single points at those structures, at 510 eV. DD-PBE0 has 1/ε∞ = 0.272 of exact exchange, by the film's calculated ε∞, and HISS is a double range-separated hybrid. An even number of electrons was relaxed without spin, and then tested for a lower magnetic state in r²SCAN, but not in the hybrids. \"HSE06, relaxed\" is no single point, but has each structure converged again in HSE06. At each charge DFT relaxed starting structures about the site. Where a first round of those gave a form of the wanted sort, with an even number of electrons, a learned potential proposed more. The lowest form of that sort was taken, which needn't be the lowest in the cell. Where hops were searched, it then settled, step by step, into any lower minimum that it reaches with its charge kept, either over less than 0.2 eV or, if that minimum is no hop away, by a way no higher than its lowest hop. The film wasn't annealed about it. Only whole, neutral N₂ was searched. The first starts lay within about 3.5 Å of the chosen O, and were followed wherever they relaxed to. No dispersion correction was added, which would lower a molecule's energy in the film. Its turning and rattling are treated as harmonic vibrations, which is crude in a wide void. A hop moves the defect by over 1.5 Å, or changes which anions are bonded to each other. It keeps its charge all the way, and in r²SCAN has a barrier back of at least 0.15 eV. Ways on which the charge leaves for a band weren't aimed at, and don't count. A hop may only cross the void that it's in, and leaving that can take several times as much, so the lowest doesn't show how mobile it is. It starts beside its cell's widest void, so the barriers to leaving that are probably higher than those between narrower places. A hop's barrier is r²SCAN's highest saddle over the start, with no zero-point energy or correction for images. Where it has several, those within 0.1 eV of that one were tested too, and some lower ones, as where its prefactor is large. Its rate adds the waiting time over any of them that lengthens the wait by a quarter or more in some method. An untested one may still be the slowest. A rate is along that one way, and counts no time in any minimum but the start. A hop's end may fall further. A single hop may be undone, so these aren't the activation energies of diffusion. Climbing-image nudged elastic bands (NEBs) ran towards the likeliest neighbouring minima. A saddle was sought at each hump, and any that converged was relaxed down both sides, until saddles, or NEBs with no hump, joined the two ends, or a few rounds had run. The lowest hops found are given, with each sort of end in turn. Rates are from harmonic transition-state theory with quantum modes and no thermal expansion, times Skodje and Truhlar's tunnelling factor for a parabolic barrier. A prefactor is one saddle's rate divided by exp(−barrier/kT), so it includes the zero-point energy, which the barrier leaves out. Every method's rate has r²SCAN's prefactor, in which any other mode within 15 cm⁻¹ of zero counts as 15. The modes are the whole cell's, at the lower cutoff. Structures and charges are r²SCAN's. A way that was still unjoined after a few rounds of NEBs was dropped, unless those put it under every joined hop, in which case more were run. In, Ga and Zn count as bonded to O, F or N within 2.65, 2.35 and 2.5 Å, and to Cl within 0.35 more. Two anions are bonded within 2.1 Å, or 2.3 with Cl. A metal's count of O leaves out an added O₂. Its bond to O is broken or made if it passes that length by 0.15 Å on both sides.", "film's_making": "The film is modelled by 6 cubic, periodic and stoichiometric cells of 156 atoms, with no surface and no hydrogen of their own. A learned potential cooled each from a melt, at 10 K/ps from 1,900 to 700 K, at no pressure. 2 more of this film's cells were dropped for beginning to crystallise. r²SCAN relaxed the cells to zero pressure, though a cube keeps a shear stress of about 1 GPa, and aged them: it put a vacancy (neutral, and +2) or a proton at each O, or a hydride beside each metal atom, relaxed, undid that and relaxed again, and kept any form that was over 0.04 eV lower with no O–O or metal–metal bond. A wider search can still find lower ones. A sputtered or ALD film isn't made so, and its structure may differ.", "known_errors": "At 14 sites of seven such defects in two compositions, r²SCAN's search was repeated with about twice the starts and paths. Two, of F and Cl in an O's place, found lower starts and hadn't ended. Of the others' 14 lowest barriers, eight stayed within 0.05 eV, and six fell, by 3 to 23%, so a lower hop is often missed. Converged again in cells four times as large, in r²SCAN at the lower cutoff, 13 barriers moved by 0.06 eV (root mean square; 4% of their mean), and one of them by about 20%. Another, which moves 26 atoms, didn't converge there. At the same structures, 94 r²SCAN barriers, none of them O₂'s, differed in VASP by 0.05 eV (root mean square; 4% of their mean), and the oxide ion's by 9%. Against the RPA at the same structures, 131 barriers of F, Cl, N₂ and the oxide ion differed by 8% in r²SCAN, 4% in HSE06, 5% in DD-PBE0 and 14% in HISS (root mean squares, over their mean of 1.3 eV). These defects' prefactors weren't tested, and nor was the harmonic approximation.", "lab_check": "We know of no measured barrier or rate that is surely this defect's, so these values are unchecked.", "cell": {"atoms": "In12 Ga12 Zn48 O84", "side_Å": 12.55, "film's_density_g/cm³": 5.7}, "site": "cell 5, site 94, an O that was chosen beside its cell's widest void", "charges": [{"charge": "0", "start": {"it_is": "an N₂ molecule", "bonds": ["N–N at 1.096 Å"], "its_anions": [{"atom": "N", "its_metals_(and_how_many_O_each_has)": "none", "Bader_charge_e": 0.0}, {"atom": "N", "its_metals_(and_how_many_O_each_has)": "none", "Bader_charge_e": -0.09}]}, "search": "12 relaxations at neighbouring places, 11 NEBs and 9 saddles, some of which may be the same", "hops": [{"hop": "N₂ moves to another place", "its_move_Å": 3.77, "saddles_on_the_way": 4, "film's_change": {"furthest_move": "N by 4.13 Å", "move_over_0.5_Å": "2 N, 3 O, 6 Zn and 1 In", "bonds_broken": "7 Zn–O", "bonds_made": "3 Zn–O"}, "saddle": {"its_unstable_mode_moves_most": "N", "bonds": ["N–N at 1.096 Å"], "its_anions": [{"atom": "N", "its_metals_(and_how_many_O_each_has)": "none", "Bader_charge_e": 0.04}, {"atom": "N", "its_metals_(and_how_many_O_each_has)": "none", "Bader_charge_e": -0.1}], "atoms_within_3.5_Å_of_the_moving_N_xyz": "N 0.00 0.00 0.00; N -0.57 -0.40 -0.85; Zn 0.15 -2.23 1.14; Zn 1.97 1.26 -1.00; O 0.56 1.53 -2.11; O -2.79 -0.33 0.71; O 1.41 -2.57 -0.24; O -0.43 -1.26 2.65; O -1.64 -2.83 -0.18; Ga -2.98 1.47 0.38", "imaginary_wavenumber_cm⁻¹": 70}, "end": {"it_is": "an N₂ molecule", "bonds": ["N–N at 1.097 Å"], "its_anions": [{"atom": "N", "its_metals_(and_how_many_O_each_has)": "Zn at 2.22 Å (3 O)", "Bader_charge_e": -0.08}, {"atom": "N", "its_metals_(and_how_many_O_each_has)": "none", "Bader_charge_e": -0.03}]}, "end_over_the_start_eV": {"r²SCAN": 1.43, "HSE06": 1.55, "DD-PBE0": 1.57, "HISS": 1.69, "HSE06, relaxed": 1.54}, "barrier_eV": {"r²SCAN": 1.89, "HSE06": 1.95, "DD-PBE0": 1.97, "HISS": 2.06, "HSE06, relaxed": 1.94}, "barrier's_range_across_methods": {"eV": 0.17, "percent_of_their_mean": 9}, "zero-point_change_eV": 0.01, "rates": {"100 °C": {"prefactor_THz": 3.2, "log10_of_the_rate_per_second": {"r²SCAN": -13.0, "HSE06": -13.9, "DD-PBE0": -14.1, "HISS": -15.3, "HSE06, relaxed": -13.7}, "range_in_decades": 2.3}, "250 °C": {"prefactor_THz": 3.4, "log10_of_the_rate_per_second": {"r²SCAN": -5.6, "HSE06": -6.3, "DD-PBE0": -6.4, "HISS": -7.3, "HSE06, relaxed": -6.1}, "range_in_decades": 1.6}, "400 °C": {"prefactor_THz": 3.5, "log10_of_the_rate_per_second": {"r²SCAN": -1.6, "HSE06": -2.1, "DD-PBE0": -2.2, "HISS": -2.9, "HSE06, relaxed": -2.0}, "range_in_decades": 1.3}}}], "barriers_of_the_other_hops_that_were_found,_in_r²SCAN_at_the_lower_cutoff_eV": [2.27, 3.55]}], "note_on_the_runs": "A run of rough relaxations has up to four, with the time of all and the steps of the longest.", "run_times": ["rough r²SCAN relaxations of a search, in our DFT code, 3 runs (158 atoms): 522 to 1,691 s each on 4 vCPUs (Intel Xeon).", "rough r²SCAN bands, with their saddles and descents, in our DFT code, 11 runs (158 atoms): 262 to 4,274 s each on 4 vCPUs (AMD EPYC, Intel Xeon).", "r²SCAN saddle search and single point, in our DFT code (158 atoms): 710 s on 8 vCPUs (Intel Xeon).", "single points in HSE06, DD-PBE0, HISS, with the search for lower states, in our DFT code, 2 runs (158 atoms): 1,032 to 1,431 s each on 16 vCPUs (Intel Xeon).", "HSE06 saddle search and single point, in our DFT code (158 atoms): 2,316 s on 16 vCPUs (AMD EPYC).", "r²SCAN relaxation and single point, in our DFT code (158 atoms): 164 s on 8 vCPUs (AMD EPYC).", "HSE06 relaxation and single point, in our DFT code (158 atoms): 427 s on 16 vCPUs (AMD EPYC).", "the whole cell's rough r²SCAN force constants, by finite differences, in our DFT code, 2 runs (158 atoms): 11,227 to 13,301 s each on 4 vCPUs (AMD EPYC)."]}